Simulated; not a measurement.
{"material": "P6/mmm NbAu₂(10-10) on Pnma PbBr₂(001)", "family": "metals on semiconductors and insulators", "design": {"substrate": "PbBr2", "film": "NbAu2", "fit": 1}, "method": "One abrupt interface between two stoichiometric slabs in vacuum, at 0 K, with the film strained to the substrate. Indices are on the axes of each space group's standard setting. Each crystal was relaxed beforehand in r²SCAN+rVV10 in VASP. The learned potential PET-MAD ranked its faces and endings, and with D3 chose the arrangement, and but for magnetic metals and some other magnets set the film's thinning and inner displacements and each slab's far face, which DFT holds as they are. r²SCAN+rVV10 in our DFT code (PAW, 480 eV, dipole correction) relaxed up to 6 Å on each side of the interface, and the same atoms of each slab alone, for up to three pairs of endings. The values are those of the pair with the highest work of separation less the cost of its two cuts, which is the potential's less what the bare slabs gain in DFT. Band edges are those of the unstrained bulk crystals in HSE06, plus any spin–orbit shift, lined up by the atoms' potentials in each slab's middle, and followed to the interface along any field there. The spin–orbit shifts of PbBr₂ are HSE06's own, on that build. They're how far the whole zone's edges move, against the mean potential, when the coupling is turned on.", "check_against_measurements": {"summary": "The barriers were compared with published measurements on 249 pairs, whatever face was measured and with a pair's two barriers related by its measured gap, and were 0.45 eV off for electrons and 0.53 for holes (root mean square), with the largest misses on wide gaps. Their differences between two substrates under one metal beat predicting none, though for electrons only narrowly without the gaps of over 5 eV, but those between two metals on one substrate didn't: they were 0.44 eV off against 0.38, though 70% of those measured at 0.2 eV or more had the right sign. The works were compared with those of 62 pairs, mostly from liquid drops on ceramics or glass and then raised by 28% (the median by which the solid metals' calculated surface energies exceed their liquids' measured surface tensions), and were 0.76 J/m² too high on average, most of all on nitrides, SiC and diamond, and their differences were worse than predicting none (1.04 against 0.54 J/m²). The dipole is unchecked. Where two metals' barriers were calculated to differ by 0.65 eV or more, the measured difference was typically a third of that, so a ranking of metals is the calculation's, and may not hold in real contacts. The 25 electron barriers that were calculated at 0.6 eV or less, with 1.5 eV or more for holes, were 0.5 eV too low on average. About a fifth of the library was added after this comparison: most of its magnets, ordered alloys and semimetals, every crystal of over 24 atoms, and those with Pr, Nd or a noble gas. Eleven electron barriers with those metals, seven of them Cr's, were then 0.77 eV off, or 0.43 without Cr on BN, which was 2.2 eV too low. Three more were stopped unfinished.", "properties": {"electron barrier": {"bar": "missed, with an error in a change of substrate of 0.63 eV, against a bar of 0.40 and 1.31 for predicting no change", "least_change_taken_as_resolved": "0.65 eV"}, "hole barrier": {"bar": "missed, with an error in a change of substrate of 0.80 eV, against a bar of 0.40 and 1.71 for predicting no change", "least_change_taken_as_resolved": "0.8 eV"}}, "failed": {"a barrier's change between two metals on one substrate": "an error of 0.44 eV, against a bar of 0.40 and 0.38 for predicting no change", "work of separation": "an error in a change of 1.04 J/m², against a bar of 0.45 and 0.54 for predicting no change"}}, "known_limit": "Against measurements of liquid metals on crystals with a gap, this method's works of separation did worse than predicting no change. They are those of ideal, clean faces, and can be many times the measured ones, above all on diamond, SiC and nitrides.", "warnings": ["Nothing tests how far the two crystals would react in time, or whether this interface could be grown. Other faces, endings or oxygen contents can give very different values."], "caution": "Some of these results are doubtful; see the notes after them.", "substrate": {"formula": "PbBr2", "space_group": "Pnma", "lattice_lengths_A": [8.011, 4.732, 9.574], "face": "(001)", "cells_in_the_ending": 1, "outer_planes_before_relaxing": "Br, PbBr at 0.7 Å, PbBr at 2.4 Å", "on_the_relaxed_bare_face": "each element's outermost atom lies at a depth of 0.0 Å for Br and 0.9 Å for Pb", "hse06_gap_eV": 3.39, "r2scan_rvv10_gap_without_spin_orbit_coupling_eV": 3.55, "spin_orbit_coupling_included": true, "bare_ionisation_energy_eV": 6.88, "bare_electron_affinity_eV": 3.48}, "film": {"formula": "NbAu2", "space_group": "P6/mmm", "lattice_lengths_A": [4.65, 4.65, 2.733], "face": "(10-10)", "cells_in_the_ending": 1, "outer_planes_before_relaxing": "Nb, Au at 1.3 Å, Au at 2.7 Å", "on_the_relaxed_bare_face": "each element's outermost atom lies at a depth of 0.0 Å for Nb and 0.9 Å for Au", "note": "The lattice lengths are the unstrained crystal's, and the bare levels the strained film's.", "bare_work_function_eV": 4.12}, "fit": "3 cells of NbAu₂(10-10) on 1 of PbBr₂(001), with [1-210] along [010], in 37.9 Å² and 51 atoms; the film is strained by +1.8% and −2.3% in the plane and +0.2% along its normal", "values": {"electron_barrier_eV": 0.39, "hole_barrier_eV": 3.0, "work_of_separation_J_per_m2": 1.72, "shortest_distance_across_A": 2.61, "interface_dipole_eV": 0.25}, "standard_errors": {}, "definitions": {"electron_barrier_eV": "The substrate's conduction edge less the Fermi level.", "hole_barrier_eV": "The Fermi level less the substrate's valence edge.", "work_of_separation_J_per_m2": "The energy to part the interface into two relaxed slabs, with the film still strained.", "shortest_distance_across_A": "The shortest distance between an atom of the substrate and one of the film.", "interface_dipole_eV": "How far joining raises the film's levels against the substrate's, from where a common vacuum level puts them."}, "search": ["the learned potential PET-MAD, with D3's dispersion, relaxed 30 placings of 3 pairs of endings, and has a work of separation of 1.70 J/m² for this one", "PbBr₂ ends, before relaxing and in one cell of its face, in Br, PbBr at 0.7 Å, PbBr at 2.4 Å", "NbAu₂ ends, before relaxing and in one cell of its face, in Nb, Au at 1.3 Å, Au at 2.7 Å"], "other_endings": ["in the same DFT with NbAu₂ ending in Au, Nb at 1.3 Å, Au at 2.7 Å, which ranks 0.82 J/m² behind: electron barrier 1.02 eV, hole barrier 2.37 eV, dipole +0.94 eV and work of separation 0.74 J/m², with a bare work function of 5.45 eV for NbAu₂ and Au–Br nearest across (its joined cell's furthest atom, of Au, moved 0.97 Å)", "in the same DFT with NbAu₂ ending in Au, Au at 1.3 Å, Nb at 2.7 Å, which ranks 1.03 J/m² behind: electron barrier 0.65 eV, hole barrier 2.74 eV, dipole +0.12 eV and work of separation 0.69 J/m², with a bare work function of 4.25 eV for NbAu₂ and Au–Br nearest across (its joined cell's furthest atom, of Br, moved 0.28 Å)"], "bonding": "shortest distance across 2.61 Å (Nb–Br, the film's atom first); contacts within 1.17 times their covalent radii and 0.7 Å of both atoms' shortest: Nb–Br 10.6 per nm² at 2.61–2.71 Å, Au–Pb 2.6 per nm² at 2.93 Å, Nb–Pb 10.6 per nm² at 3.15–3.34 Å", "structure": {"cell_A": [[4.732, 0.0, 0.0], [0.0, 8.011, 0.0], [0.0, 0.0, 44.8]], "symbols": "Br Pb Br Br Pb Br Br Pb Br Br Pb Br Br Pb Br Br Pb Br Br Pb Br Br Pb Br Au Au Nb Au Au Nb Au Au Nb Au Au Nb Au Au Nb Au Au Nb Au Au Nb Au Au Nb Au Au Nb", "substrate_atoms": 24, "positions_from_the_learned_potential_A": [[3.55, 7.85, 7.1], [1.19, 6.07, 8.04], [1.18, 2.74, 7.74], [3.55, 4.97, 9.52], [3.54, 1.81, 9.35], [1.18, 7.79, 10.3], [1.18, 3.86, 11.99], [3.55, 5.88, 12.67], [3.55, 1.14, 12.8], [1.18, 6.87, 14.29], [1.18, 2.13, 14.42], [3.55, 4.15, 15.1], [3.55, 0.14, 16.78], [1.18, 6.14, 17.46], [1.18, 2.87, 17.58], [3.55, 5.14, 19.08], [3.55, 1.88, 19.2], [1.18, 7.88, 19.87], [1.17, 4.82, 22.26], [3.54, 6.51, 21.8], [3.57, 1.53, 22.26], [4.56, 7.15, 24.98], [1.6, 1.66, 25.28], [3.39, 4.11, 25.0], [3.94, 4.33, 37.7], [1.57, 4.32, 36.36], [3.94, 2.98, 35.08], [1.58, 4.32, 33.67], [3.94, 4.32, 32.4], [1.57, 2.98, 31.02], [3.92, 4.31, 29.7], [1.56, 4.32, 28.11], [3.98, 2.91, 27.25], [3.94, 7.0, 37.7], [1.57, 6.99, 36.36], [3.94, 5.65, 35.08], [1.58, 6.99, 33.67], [3.94, 6.99, 32.4], [1.57, 5.65, 31.02], [3.95, 6.98, 29.69], [1.59, 6.97, 28.11], [3.94, 5.64, 27.15], [3.94, 1.66, 37.7], [1.57, 1.65, 36.36], [3.94, 0.31, 35.08], [1.58, 1.65, 33.67], [3.94, 1.65, 32.4], [1.57, 0.31, 31.02], [3.94, 1.64, 29.76], [1.57, 1.63, 28.31], [3.89, 0.36, 27.23]], "relaxed_positions_A": [[3.55, 7.85, 7.1], [1.19, 6.07, 8.04], [1.18, 2.74, 7.74], [3.55, 4.97, 9.52], [3.54, 1.81, 9.35], [1.18, 7.79, 10.3], [1.18, 3.86, 11.99], [3.55, 5.88, 12.67], [3.55, 1.14, 12.8], [1.18, 6.87, 14.29], [1.18, 2.13, 14.42], [3.55, 4.15, 15.1], [3.55, 0.14, 16.78], [1.18, 6.14, 17.46], [1.18, 2.87, 17.58], [3.55, 5.14, 19.08], [3.55, 1.88, 19.2], [1.18, 7.89, 19.84], [1.17, 4.8, 22.18], [3.54, 6.53, 21.86], [3.55, 1.53, 22.22], [4.59, 7.12, 24.92], [1.6, 1.65, 25.39], [3.39, 4.12, 24.96], [3.94, 4.3, 37.66], [1.57, 4.3, 36.32], [3.95, 2.96, 35.04], [1.58, 4.3, 33.63], [3.94, 4.3, 32.36], [1.58, 2.97, 30.97], [3.95, 4.3, 29.66], [1.59, 4.31, 28.13], [4.06, 2.91, 27.18], [3.94, 6.97, 37.66], [1.57, 6.97, 36.32], [3.95, 5.63, 35.04], [1.58, 6.97, 33.63], [3.94, 6.97, 32.36], [1.58, 5.63, 30.95], [3.93, 6.96, 29.66], [1.56, 6.96, 28.13], [3.94, 5.63, 27.09], [3.94, 1.63, 37.66], [1.57, 1.63, 36.32], [3.95, 0.29, 35.04], [1.58, 1.63, 33.63], [3.94, 1.63, 32.36], [1.57, 0.28, 30.97], [3.95, 1.62, 29.72], [1.58, 1.63, 28.32], [3.83, 0.33, 27.17]], "largest_force_eV_per_A": 0.078}, "notes_on_the_results": {"warnings": ["The joined cell has rearranged, moving an atom of Br in PbBr₂ by 1.7 Å, and another search could end elsewhere.", "The comparison with measurements had no search of the whole zone, and took every spin–orbit shift from r²SCAN, so it doesn't test how the edges of PbBr₂ are found here."]}, "run_times": ["structure search with the learned potential PET-MAD and D3 (51 atoms): 93 s on 16 vCPUs (AMD EPYC).", "r²SCAN+rVV10 potentials and edges of a bulk crystal in our DFT code (12 atoms): 5 s on 16 vCPUs (AMD EPYC).", "HSE06 band edges of a bulk crystal in our DFT code (12 atoms): 11 s on 16 vCPUs (AMD EPYC).", "r²SCAN+rVV10 relaxation of a slab in our DFT code, 7 runs (24 to 51 atoms): 13 to 213 s each on 16 vCPUs (AMD EPYC, Intel Xeon).", "r²SCAN+rVV10 single point of a slab in our DFT code, 7 runs (24 to 51 atoms): 15 to 92 s each on 16 vCPUs (AMD EPYC, Intel Xeon).", "HSE06 band edges of PbBr₂, at listed points and over the zone, in our DFT code (12 atoms): 16 s on 16 vCPUs (AMD EPYC).", "HSE06 band edges of PbBr₂ over the zone, without and with spin–orbit coupling, each started from r²SCAN, in our DFT code (12 atoms): 86 s on 16 vCPUs (Intel Xeon)."]}